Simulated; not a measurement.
{"material": "Pm-3m MgAu(110) on Cc Cu₂GeS₃(010)", "family": "metals on semiconductors and insulators", "design": {"substrate": "Cu2GeS3", "film": "MgAu", "fit": 1}, "method": "One abrupt interface between two stoichiometric slabs in vacuum, at 0 K, with the film strained to the substrate. Indices are on the axes of each space group's standard setting. Each crystal was relaxed beforehand in r²SCAN+rVV10 in VASP. The learned potential PET-MAD ranked its faces and endings, and with D3 chose the arrangement, and but for magnetic metals and some other magnets set the film's thinning and inner displacements and each slab's far face, which DFT holds as they are. r²SCAN+rVV10 in our DFT code (PAW, 480 eV, dipole correction) relaxed up to 6 Å on each side of the interface, and the same atoms of each slab alone, for up to three pairs of endings. The values are those of the pair with the highest work of separation less the cost of its two cuts, which is the potential's less what the bare slabs gain in DFT. Band edges are those of the unstrained bulk crystals in HSE06, plus any spin–orbit shift from r²SCAN in VASP, lined up by the atoms' potentials in each slab's middle, and followed to the interface along any field there.", "check_against_measurements": {"summary": "The barriers were compared with published measurements on 249 pairs, whatever face was measured and with a pair's two barriers related by its measured gap, and were 0.45 eV off for electrons and 0.53 for holes (root mean square), with the largest misses on wide gaps. Their differences between two substrates under one metal beat predicting none, though for electrons only narrowly without the gaps of over 5 eV, but those between two metals on one substrate didn't: they were 0.44 eV off against 0.38, though 70% of those measured at 0.2 eV or more had the right sign. The works were compared with those of 62 pairs, mostly from liquid drops on ceramics or glass and then raised by 28% (the median by which the solid metals' calculated surface energies exceed their liquids' measured surface tensions), and were 0.76 J/m² too high on average, most of all on nitrides, SiC and diamond, and their differences were worse than predicting none (1.04 against 0.54 J/m²). The dipole is unchecked. Where two metals' barriers were calculated to differ by 0.65 eV or more, the measured difference was typically a third of that, so a ranking of metals is the calculation's, and may not hold in real contacts. The 25 electron barriers that were calculated at 0.6 eV or less, with 1.5 eV or more for holes, were 0.5 eV too low on average. About a fifth of the library was added after this comparison: most of its magnets, ordered alloys and semimetals, every crystal of over 24 atoms, and those with Pr, Nd or a noble gas. Eleven electron barriers with those metals, seven of them Cr's, were then 0.77 eV off, or 0.43 without Cr on BN, which was 2.2 eV too low. Three more were stopped unfinished.", "properties": {"electron barrier": {"bar": "missed, with an error in a change of substrate of 0.63 eV, against a bar of 0.40 and 1.31 for predicting no change", "least_change_taken_as_resolved": "0.65 eV"}, "hole barrier": {"bar": "missed, with an error in a change of substrate of 0.80 eV, against a bar of 0.40 and 1.71 for predicting no change", "least_change_taken_as_resolved": "0.8 eV"}}, "failed": {"a barrier's change between two metals on one substrate": "an error of 0.44 eV, against a bar of 0.40 and 0.38 for predicting no change", "work of separation": "an error in a change of 1.04 J/m², against a bar of 0.45 and 0.54 for predicting no change"}}, "known_limit": "Against measurements of liquid metals on crystals with a gap, this method's works of separation did worse than predicting no change. They are those of ideal, clean faces, and can be many times the measured ones, above all on diamond, SiC and nitrides. Our DFT code often warns that a k-mesh, which is shifted off Γ, lacks the crystal's symmetry. For 107 bulk crystals with that warning, the HSE06 gaps were within 0.1 eV of VASP's. Its effect on the slabs is untested.", "warnings": ["Nothing tests how far the two crystals would react in time, or whether this interface could be grown. Other faces, endings or oxygen contents can give very different values."], "substrate": {"formula": "Cu2GeS3", "space_group": "Cc", "lattice_lengths_A": [6.401, 11.17, 6.419], "face": "(010)", "cells_in_the_ending": 1, "outer_planes_before_relaxing": "CuGeS₂, Cu₂S₂ at 1.9 Å", "on_the_relaxed_bare_face": "each element's outermost atom lies at a depth of 0.0 Å for S, 0.7 Å for Ge and 0.8 Å for Cu", "hse06_gap_eV": 1.23, "r2scan_rvv10_gap_without_spin_orbit_coupling_eV": 0.46, "spin_orbit_coupling_included": true, "bare_ionisation_energy_eV": 5.76, "bare_electron_affinity_eV": 4.53}, "film": {"formula": "MgAu", "space_group": "Pm-3m", "lattice_lengths_A": [3.253, 3.253, 3.253], "face": "(110)", "cells_in_the_ending": 1, "outer_planes_before_relaxing": "MgAu, MgAu at 2.3 Å", "on_the_relaxed_bare_face": "each element's outermost atom lies at a depth of 0.0 Å for Mg and 0.2 Å for Au", "note": "The lattice lengths are the unstrained crystal's, and the bare levels the strained film's.", "bare_work_function_eV": 4.14}, "fit": "8 cells of MgAu(110) on 3 of Cu₂GeS₃(010), with [001] along [001], in 116.5 Å² and 224 atoms; the film is strained by −0.9% and −1.8% in the plane and +1.2% along its normal", "values": {"electron_barrier_eV": 0.51, "hole_barrier_eV": 0.72, "work_of_separation_J_per_m2": 1.21, "shortest_distance_across_A": 2.44, "interface_dipole_eV": -0.9}, "standard_errors": {}, "definitions": {"electron_barrier_eV": "The substrate's conduction edge less the Fermi level.", "hole_barrier_eV": "The Fermi level less the substrate's valence edge.", "work_of_separation_J_per_m2": "The energy to part the interface into two relaxed slabs, with the film still strained.", "shortest_distance_across_A": "The shortest distance between an atom of the substrate and one of the film.", "interface_dipole_eV": "How far joining raises the film's levels against the substrate's, from where a common vacuum level puts them."}, "search": ["the learned potential PET-MAD, with D3's dispersion, relaxed 32 placings, and has a work of separation of 1.42 J/m² for this one", "Cu₂GeS₃ ends, before relaxing and in one cell of its face, in CuGeS₂, Cu₂S₂ at 1.9 Å", "MgAu ends, before relaxing and in one cell of its face, in MgAu, MgAu at 2.3 Å"], "other_endings": [], "bonding": "shortest distance across 2.44 Å (Mg–S, the film's atom first); contacts within 1.17 times their covalent radii and 0.7 Å of both atoms' shortest: Mg–S 6.0 per nm² at 2.44–2.82 Å, Au–Ge 1.7 per nm² at 2.56–2.57 Å, Mg–Ge 1.7 per nm² at 2.57–2.96 Å, Au–Cu 1.7 per nm² at 2.77–2.85 Å, Au–S 1.7 per nm² at 2.78 Å, Mg–Cu 3.4 per nm² at 2.78–3.16 Å", "structure": {"cell_A": [[2.096, 6.067, 0.0], [-17.106, 6.067, 0.0], [0.0, 0.0, 46.08]], "symbols": "S S Cu Ge S Cu Cu S Ge Cu S S S S Cu Ge S Cu Cu S Ge Cu S S S S Cu Ge S Cu Cu S Ge Cu S S S S Cu Ge S Cu Cu S Ge Cu S S S S Cu Ge S Cu Cu S Ge Cu S S S S Cu Ge S Cu Cu S Ge Cu S S S S Cu Ge S Cu Cu S Ge Cu S S S S Cu Ge S Cu Cu S Ge Cu S S S S Cu Ge S Cu Cu S Ge Cu S S S S Cu Ge S Cu Cu S Ge Cu S S S S Cu Ge S Cu Cu S Ge Cu S S S S Cu Ge S Cu Cu S Ge Cu S S Mg Au Mg Au Mg Au Mg Au Mg Au Mg Au Mg Au Mg Au Mg Au Mg Au Mg Au Mg Au Mg Au Mg Au Mg Au Mg Au Mg Au Mg Au Mg Au Mg Au Mg Au Mg Au Mg Au Mg Au Mg Au Mg Au Mg Au Mg Au Mg Au Mg Au Mg Au Mg Au Mg Au Mg Au Mg Au Mg Au Mg Au Mg Au Mg Au Mg Au", "substrate_atoms": 144, "positions_from_the_learned_potential_A": [[-8.45, 5.29, 6.82], [-6.32, 2.34, 6.92], [-10.28, 6.31, 7.61], [-8.18, 3.26, 7.51], [-7.45, 8.31, 8.87], [-7.54, 6.01, 8.82], [-9.62, 9.05, 8.9], [-5.34, 5.29, 8.97], [-10.62, 5.94, 10.74], [-8.55, 3.04, 10.78], [-8.5, 5.33, 10.77], [-4.29, 8.29, 10.79], [-5.35, 5.26, 12.64], [-7.45, 8.34, 12.66], [-7.5, 6.07, 12.67], [-9.57, 8.98, 12.7], [-6.38, 2.26, 14.48], [-10.67, 6.07, 14.49], [-8.52, 3.03, 14.54], [-8.53, 5.3, 14.54], [-7.41, 5.95, 16.33], [-9.66, 9.1, 16.36], [-5.3, 5.31, 16.36], [-7.51, 8.29, 16.39], [-8.55, 5.26, 18.23], [-6.35, 2.28, 18.25], [-10.71, 6.07, 18.26], [-6.37, 8.98, 18.28], [-7.48, 8.33, 20.07], [-7.47, 6.07, 20.08], [-9.62, 9.1, 20.12], [-5.33, 5.3, 20.13], [-10.61, 5.95, 21.92], [-6.46, 9.1, 21.94], [-8.5, 5.31, 21.95], [-4.3, 8.29, 21.97], [-5.35, 5.26, 23.84], [-7.46, 8.36, 23.82], [-7.46, 6.1, 23.8], [-9.57, 8.99, 23.85], [-6.38, 2.28, 25.74], [-10.63, 6.08, 25.5], [-8.51, 3.08, 25.66], [-8.52, 5.32, 25.62], [-7.8, 6.03, 27.62], [-9.22, 9.29, 27.04], [-5.51, 5.38, 27.61], [-7.3, 8.32, 27.58], [-2.05, 5.29, 6.82], [0.08, 2.34, 6.92], [-3.88, 6.31, 7.61], [-1.78, 3.26, 7.51], [-3.15, 2.24, 8.87], [-1.13, 6.01, 8.82], [-5.32, 2.99, 8.9], [1.06, 5.29, 8.97], [-4.22, 5.94, 10.74], [-2.15, 3.04, 10.78], [-2.1, 5.33, 10.77], [0.01, 2.22, 10.79], [1.05, 5.26, 12.64], [-3.15, 2.28, 12.66], [-1.1, 6.07, 12.67], [-5.26, 2.92, 12.7], [0.02, 2.26, 14.48], [-4.27, 6.07, 14.49], [-2.12, 3.03, 14.54], [-2.13, 5.3, 14.54], [-1.01, 5.95, 16.33], [-5.35, 3.03, 16.36], [1.1, 5.31, 16.36], [-3.2, 2.22, 16.39], [-2.15, 5.26, 18.23], [0.05, 2.28, 18.25], [-4.3, 6.07, 18.26], [-2.06, 2.92, 18.28], [-3.18, 2.26, 20.07], [-1.07, 6.07, 20.08], [-5.32, 3.03, 20.12], [1.07, 5.3, 20.13], [-4.21, 5.95, 21.92], [-2.15, 3.03, 21.94], [-2.1, 5.31, 21.95], [-0.0, 2.22, 21.97], [1.06, 5.27, 23.83], [-3.16, 2.27, 23.79], [-1.08, 6.08, 23.82], [-5.27, 2.91, 23.91], [0.03, 2.26, 25.68], [-4.29, 6.06, 25.74], [-2.08, 3.07, 25.61], [-2.15, 5.31, 25.64], [-1.22, 5.94, 27.56], [-5.17, 3.09, 27.56], [1.14, 5.37, 27.54], [-3.09, 2.2, 27.43], [-14.86, 5.29, 6.82], [-10.62, 8.4, 6.92], [-16.68, 6.31, 7.61], [-12.49, 9.33, 7.51], [-13.85, 8.31, 8.87], [-13.94, 6.01, 8.82], [-16.02, 9.05, 8.9], [-11.74, 5.29, 8.97], [-14.93, 12.01, 10.74], [-12.85, 9.11, 10.78], [-14.9, 5.33, 10.77], [-10.7, 8.29, 10.79], [-11.75, 5.26, 12.64], [-13.86, 8.34, 12.66], [-13.91, 6.07, 12.67], [-15.97, 8.98, 12.7], [-10.68, 8.33, 14.48], [-17.07, 6.07, 14.49], [-12.82, 9.1, 14.54], [-14.93, 5.3, 14.54], [-13.81, 5.95, 16.33], [-16.06, 9.1, 16.36], [-11.7, 5.31, 16.36], [-13.91, 8.29, 16.39], [-12.86, 11.33, 18.23], [-10.65, 8.34, 18.25], [-15.01, 12.13, 18.26], [-12.77, 8.98, 18.28], [-13.88, 8.33, 20.07], [-13.87, 6.07, 20.08], [-16.03, 9.1, 20.12], [-11.73, 5.3, 20.13], [-14.92, 12.02, 21.92], [-12.86, 9.1, 21.94], [-14.9, 5.31, 21.95], [-10.71, 8.29, 21.97], [-11.8, 5.26, 23.76], [-13.85, 8.33, 23.84], [-13.94, 6.07, 23.85], [-15.96, 8.98, 23.88], [-10.69, 8.33, 25.66], [-17.0, 6.05, 25.66], [-12.89, 9.03, 25.77], [-12.81, 11.28, 25.7], [-13.93, 5.74, 27.64], [-15.91, 9.18, 27.44], [-11.68, 5.39, 27.38], [-13.88, 8.16, 27.66], [-9.93, 8.69, 39.26], [-9.36, 3.38, 39.07], [-7.78, 7.93, 36.85], [-11.49, 4.13, 36.86], [-9.92, 8.68, 34.54], [-9.35, 3.37, 34.54], [-7.86, 7.94, 32.25], [-11.55, 4.2, 32.03], [-9.9, 8.7, 29.76], [-9.33, 3.43, 30.13], [-5.65, 7.17, 39.26], [-5.08, 1.86, 39.07], [-3.51, 6.41, 36.85], [-7.21, 2.62, 36.86], [-5.64, 7.17, 34.54], [-5.07, 1.86, 34.54], [-3.52, 6.43, 32.3], [-7.29, 2.59, 32.16], [-5.66, 7.24, 29.49], [-5.19, 1.85, 30.02], [-1.37, 5.65, 39.26], [-0.81, 0.34, 39.07], [0.77, 4.89, 36.85], [-2.94, 1.1, 36.86], [-1.36, 5.65, 34.54], [-0.8, 0.34, 34.54], [0.73, 4.92, 32.25], [-2.97, 1.21, 32.14], [-1.39, 5.61, 30.1], [-0.77, 0.44, 30.08], [-14.2, 10.2, 39.26], [-13.63, 4.89, 39.07], [-12.06, 9.44, 36.85], [-15.77, 5.65, 36.86], [-14.19, 10.2, 34.54], [-13.63, 4.89, 34.54], [-12.04, 9.45, 32.33], [-13.72, 11.67, 32.13], [-14.38, 10.26, 29.47], [-11.76, 10.91, 30.04], [-10.97, 5.65, 39.26], [-8.31, 6.41, 39.07], [-8.83, 4.89, 36.85], [-10.44, 7.17, 36.86], [-10.96, 5.65, 34.54], [-8.3, 6.41, 34.54], [-8.84, 4.88, 32.33], [-10.47, 7.13, 32.1], [-11.09, 5.72, 29.73], [-8.45, 6.28, 30.07], [-6.7, 4.14, 39.26], [-4.03, 4.89, 39.07], [-4.55, 3.38, 36.85], [-6.17, 5.65, 36.86], [-6.69, 4.13, 34.54], [-4.03, 4.89, 34.54], [-4.64, 3.41, 32.25], [-6.21, 5.75, 32.0], [-6.65, 4.13, 29.74], [-4.01, 4.97, 30.13], [-2.42, 2.62, 39.26], [0.24, 3.38, 39.07], [-0.28, 1.86, 36.85], [-1.89, 4.13, 36.86], [-2.41, 2.62, 34.54], [0.25, 3.37, 34.54], [-0.25, 1.84, 32.3], [-1.92, 4.06, 32.25], [-2.48, 2.66, 29.73], [0.15, 3.27, 30.07], [-15.25, 7.17, 39.26], [-12.59, 7.93, 39.07], [-13.11, 6.41, 36.85], [-14.72, 8.68, 36.86], [-15.24, 7.17, 34.54], [-12.58, 7.92, 34.54], [-13.17, 6.44, 32.23], [-14.71, 8.77, 32.07], [-15.23, 7.24, 29.78], [-12.53, 8.09, 30.1]], "relaxed_positions_A": [[-8.45, 5.29, 6.82], [-6.32, 2.34, 6.92], [-10.28, 6.31, 7.61], [-8.18, 3.26, 7.51], [-7.45, 8.31, 8.87], [-7.54, 6.01, 8.82], [-9.62, 9.05, 8.9], [-5.34, 5.29, 8.97], [-10.62, 5.94, 10.74], [-8.55, 3.04, 10.78], [-8.5, 5.33, 10.77], [-4.29, 8.29, 10.79], [-5.35, 5.26, 12.64], [-7.45, 8.34, 12.66], [-7.5, 6.07, 12.67], [-9.57, 8.98, 12.7], [-6.38, 2.26, 14.48], [-10.67, 6.07, 14.49], [-8.52, 3.03, 14.54], [-8.53, 5.3, 14.54], [-7.41, 5.95, 16.33], [-9.66, 9.1, 16.36], [-5.3, 5.31, 16.36], [-7.51, 8.29, 16.39], [-8.55, 5.26, 18.23], [-6.35, 2.28, 18.25], [-10.71, 6.07, 18.26], [-6.37, 8.98, 18.28], [-7.48, 8.33, 20.07], [-7.47, 6.07, 20.08], [-9.62, 9.1, 20.12], [-5.33, 5.3, 20.13], [-10.61, 5.95, 21.92], [-6.46, 9.1, 21.94], [-8.5, 5.31, 21.95], [-4.3, 8.29, 21.97], [-5.34, 5.26, 23.84], [-7.45, 8.36, 23.82], [-7.45, 6.1, 23.79], [-9.57, 8.99, 23.85], [-6.37, 2.29, 25.73], [-10.62, 6.09, 25.51], [-8.5, 3.09, 25.67], [-8.51, 5.34, 25.62], [-7.8, 6.06, 27.61], [-9.19, 9.31, 27.02], [-5.52, 5.38, 27.6], [-7.28, 8.33, 27.56], [-2.05, 5.29, 6.82], [0.08, 2.34, 6.92], [-3.88, 6.31, 7.61], [-1.78, 3.26, 7.51], [-3.15, 2.24, 8.87], [-1.13, 6.01, 8.82], [-5.32, 2.99, 8.9], [1.06, 5.29, 8.97], [-4.22, 5.94, 10.74], [-2.15, 3.04, 10.78], [-2.1, 5.33, 10.77], [0.01, 2.22, 10.79], [1.05, 5.26, 12.64], [-3.15, 2.28, 12.66], [-1.1, 6.07, 12.67], [-5.26, 2.92, 12.7], [0.02, 2.26, 14.48], [-4.27, 6.07, 14.49], [-2.12, 3.03, 14.54], [-2.13, 5.3, 14.54], [-1.01, 5.95, 16.33], [-5.35, 3.03, 16.36], [1.1, 5.31, 16.36], [-3.2, 2.22, 16.39], [-2.15, 5.26, 18.23], [0.05, 2.28, 18.25], [-4.3, 6.07, 18.26], [-2.06, 2.92, 18.28], [-3.18, 2.26, 20.07], [-1.07, 6.07, 20.08], [-5.32, 3.03, 20.12], [1.07, 5.3, 20.13], [-4.21, 5.95, 21.92], [-2.15, 3.03, 21.94], [-2.1, 5.31, 21.95], [-0.0, 2.22, 21.97], [1.06, 5.27, 23.83], [-3.15, 2.26, 23.79], [-1.08, 6.07, 23.83], [-5.26, 2.9, 23.9], [0.04, 2.27, 25.69], [-4.3, 6.07, 25.74], [-2.07, 3.07, 25.61], [-2.15, 5.31, 25.65], [-1.19, 5.96, 27.57], [-5.14, 3.12, 27.56], [1.14, 5.39, 27.55], [-3.1, 2.21, 27.41], [-14.86, 5.29, 6.82], [-10.62, 8.4, 6.92], [-16.68, 6.31, 7.61], [-12.49, 9.33, 7.51], [-13.85, 8.31, 8.87], [-13.94, 6.01, 8.82], [-16.02, 9.05, 8.9], [-11.74, 5.29, 8.97], [-14.93, 12.01, 10.74], [-12.85, 9.11, 10.78], [-14.9, 5.33, 10.77], [-10.7, 8.29, 10.79], [-11.75, 5.26, 12.64], [-13.86, 8.34, 12.66], [-13.91, 6.07, 12.67], [-15.97, 8.98, 12.7], [-10.68, 8.33, 14.48], [-17.07, 6.07, 14.49], [-12.82, 9.1, 14.54], [-14.93, 5.3, 14.54], [-13.81, 5.95, 16.33], [-16.06, 9.1, 16.36], [-11.7, 5.31, 16.36], [-13.91, 8.29, 16.39], [-12.86, 11.33, 18.23], [-10.65, 8.34, 18.25], [-15.01, 12.13, 18.26], [-12.77, 8.98, 18.28], [-13.88, 8.33, 20.07], [-13.87, 6.07, 20.08], [-16.03, 9.1, 20.12], [-11.73, 5.3, 20.13], [-14.92, 12.02, 21.92], [-12.86, 9.1, 21.94], [-14.9, 5.31, 21.95], [-10.71, 8.29, 21.97], [-11.79, 5.26, 23.76], [-13.85, 8.33, 23.84], [-13.93, 6.06, 23.86], [-15.95, 8.98, 23.88], [-10.69, 8.35, 25.66], [-17.0, 6.06, 25.67], [-12.89, 9.02, 25.78], [-12.8, 11.28, 25.7], [-13.9, 5.74, 27.63], [-15.87, 9.22, 27.44], [-11.66, 5.4, 27.38], [-13.88, 8.15, 27.66], [-9.97, 8.69, 39.29], [-9.4, 3.38, 39.1], [-7.82, 7.93, 36.88], [-11.53, 4.14, 36.89], [-9.96, 8.69, 34.57], [-9.39, 3.38, 34.57], [-7.87, 7.92, 32.27], [-11.53, 4.18, 32.09], [-9.93, 8.7, 29.79], [-9.37, 3.42, 30.14], [-5.69, 7.17, 39.29], [-5.12, 1.86, 39.1], [-3.55, 6.41, 36.88], [-7.26, 2.62, 36.89], [-5.68, 7.17, 34.57], [-5.11, 1.86, 34.57], [-3.52, 6.43, 32.33], [-7.3, 2.59, 32.17], [-5.67, 7.21, 29.53], [-5.2, 1.86, 30.03], [-1.41, 5.66, 39.29], [-0.85, 0.35, 39.1], [0.73, 4.9, 36.88], [-2.98, 1.1, 36.89], [-1.4, 5.65, 34.57], [-0.84, 0.35, 34.57], [0.72, 4.92, 32.27], [-2.98, 1.2, 32.16], [-1.41, 5.6, 30.1], [-0.78, 0.44, 30.08], [-14.24, 10.21, 39.29], [-13.68, 4.9, 39.1], [-12.1, 9.45, 36.88], [-15.81, 5.65, 36.89], [-14.23, 10.2, 34.57], [-13.67, 4.9, 34.57], [-12.03, 9.44, 32.34], [-13.72, 11.66, 32.14], [-14.4, 10.25, 29.56], [-11.79, 10.9, 30.04], [-11.01, 5.66, 39.29], [-8.35, 6.41, 39.1], [-8.87, 4.9, 36.88], [-10.48, 7.17, 36.89], [-11.0, 5.65, 34.57], [-8.34, 6.41, 34.57], [-8.85, 4.88, 32.35], [-10.47, 7.11, 32.11], [-11.12, 5.71, 29.75], [-8.44, 6.28, 30.07], [-6.74, 4.14, 39.29], [-4.07, 4.9, 39.1], [-4.59, 3.38, 36.88], [-6.21, 5.65, 36.89], [-6.73, 4.14, 34.57], [-4.07, 4.9, 34.57], [-4.65, 3.4, 32.28], [-6.23, 5.73, 32.08], [-6.67, 4.13, 29.78], [-4.04, 4.95, 30.17], [-2.46, 2.62, 39.29], [0.2, 3.38, 39.1], [-0.32, 1.86, 36.88], [-1.93, 4.14, 36.89], [-2.45, 2.62, 34.57], [0.21, 3.38, 34.57], [-0.26, 1.82, 32.32], [-1.92, 4.04, 32.26], [-2.49, 2.66, 29.73], [0.15, 3.26, 30.08], [-15.29, 7.17, 39.29], [-12.63, 7.93, 39.1], [-13.15, 6.41, 36.88], [-14.76, 8.69, 36.89], [-15.28, 7.17, 34.57], [-12.62, 7.93, 34.57], [-13.17, 6.43, 32.24], [-14.73, 8.76, 32.13], [-15.24, 7.23, 29.81], [-12.57, 8.09, 30.11]], "largest_force_eV_per_A": 0.024}, "run_times": ["structure search with the learned potential PET-MAD and D3 (224 atoms): 303 s on 16 vCPUs (AMD EPYC).", "r²SCAN+rVV10 potentials and edges of a bulk crystal in our DFT code (12 atoms): 20 s on 16 vCPUs (AMD EPYC).", "HSE06 band edges of a bulk crystal in our DFT code (12 atoms): 51 s on 16 vCPUs (AMD EPYC).", "r²SCAN+rVV10 relaxation of a slab in our DFT code, 3 runs (80 to 224 atoms): 118 to 1,177 s each on 16 vCPUs (AMD EPYC).", "r²SCAN+rVV10 single point of a slab in our DFT code (224 atoms): 312 s on 60 vCPUs (AMD EPYC).", "r²SCAN+rVV10 single point of a slab in our DFT code, 2 runs (80 to 144 atoms): 118 to 276 s each on 16 vCPUs (AMD EPYC)."]}